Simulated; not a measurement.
{"formula": "BaZr3O4F6", "space_group": "Fm-3m", "property": "elastic stiffness", "method": {"name": "r²SCAN, from the stresses under strains of about 1% with the atoms relaxed, at 0 K", "program": "dft", "known_error": "In our tests of r²SCAN on semiconductors and insulators without moments, the bulk modulus was typically 6% from the measured one (167 crystals), and the shear modulus 4%, mostly too high (57)."}, "notes": ["The constants are the independent ones, in Voigt's notation.", "The first three moduli are a polycrystal's, as Hill's means of Reuss's and Voigt's bounds, and they give the sound speeds and the Debye temperature. The hydrostatic bulk modulus is a single crystal's, in the limit of zero pressure. The minimum conductivity is Cahill's estimate of what vibrations alone would carry in the same solid fully disordered, at high temperature, and isn't the crystal's.", "An elastically stable crystal can still have unstable vibrations.", "The remaining notes are on the crystal's structure and ground state.", "The gap in r²SCAN is typically 20 to 30% too narrow, by our tests."], "structure": {"cell": {"a": 11.033}, "sites": [["Ba", "8c", 0.25, 0.25, 0.25], ["Zr", "24e", 0.2791, 0, 0], ["O", "32f", 0.3864, 0.3864, 0.3864], ["F", "48h", 0, 0.1645, 0.1645]], "relaxed_in": "r²SCAN", "starting_structure": "a guess, made by putting other elements into another crystal's structure, and relaxing or resizing it with learned potentials"}, "values": {"bulk_modulus_GPa": 167, "shear_modulus_GPa": 71.2, "young_modulus_GPa": 187, "poisson_ratio": 0.31, "elastically_stable": true, "elastic_constants_GPa": {"C11": 249, "C12": 126, "C44": 78.6}, "density_g_per_cm3": 5.83, "hydrostatic_bulk_modulus_GPa": 167, "bulk_modulus_bounds_GPa": [167, 167], "shear_modulus_bounds_GPa": [70.7, 71.7], "universal_anisotropy_index": 0.07, "bulk_over_shear_modulus": 2.35, "young_moduli_along_x_y_z_GPa": [164, 164, 164], "linear_compressibilities_along_x_y_z_per_TPa": [2.0, 2.0, 2.0], "longitudinal_sound_speed_km_per_s": 6.71, "transverse_sound_speed_km_per_s": 3.5, "mean_sound_speed_km_per_s": 3.91, "debye_temperature_K": 509, "minimum_lattice_thermal_conductivity_W_per_m_K": 1.5}, "ground_state": {"method": "r²SCAN", "program": "dft", "energy_above_hull_meV_per_atom": 0, "magnetic_order": "none"}, "run_times": {"this_property": ["r²SCAN relaxation in a fixed cell for the elastic constants, 3 runs (28 atoms, 4×4×4 k-mesh): from 8 s (2 steps) to 20 s (5 steps) on 16 vCPUs (AMD EPYC), summing to 47 s."]}}